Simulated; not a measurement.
{"formula": "Fr5Sb2Br12", "space_group": "C2/m", "property": "relaxed structure and formation energy", "method": {"name": "r²SCAN+rVV10", "program": "dft", "known_error": "On compounds with a large volume per atom in our tests, it missed measured formation enthalpies by 0.06 eV per atom and volumes by 1.7% on average."}, "notes": ["A learned potential took the relaxation's first steps, and DFT finished it. No distortion of lower symmetry was looked for, except any that an order of spins or orbitals brings, so the crystal may be unstable against one.", "The hull is built from a list of measured and predicted phases of these elements, in the same method. Most of those were relaxed by a learned potential and then loosely by DFT, which in a few left the potential's cell as it was.", "The states at the Fermi level are averaged over about 0.1 eV.", "A label such as Fr1 counts that element's sites, in the structure's order.", "Our list of phases has no other structure of this formula, so none was compared.", "Nearly all the compounds of Fr from which the hull is built are copies of like elements' compounds, so a missing competing phase is likelier than usual.", "Francium has no stable isotope, so this crystal is radioactive.", "Without a U, r²SCAN+rVV10 can turn an insulating oxide or halide with moments into a metal.", "r²SCAN+rVV10 can give a metal moments that are too large, or that the real one lacks, and can choose the wrong order."], "caution": "Some of these results are doubtful; see the notes after them.", "structure": {"cell": {"a": 22.246, "b": 7.772, "c": 10.863, "beta": 91.24}, "sites": [["Fr", "2a", 0, 0, 0], ["Fr", "4i", 0.3277, 0, 0.9921], ["Fr", "4i", 0.332, 0, 0.5133], ["Sb", "4i", 0.1606, 0, 0.2502], ["Br", "4i", 0.1623, 0, 0.9899], ["Br", "4i", 0.1602, 0, 0.4982], ["Br", "8j", 0.0757, 0.2598, 0.2396], ["Br", "8j", 0.2492, 0.256, 0.7477]], "relaxed_in": "r²SCAN+rVV10", "before_relaxation": {"source": "a guess, made by putting other elements into another crystal's structure, with its cell estimated from like compounds, by learned potentials and a fit to DFT's volumes", "space_group": "C2/m", "cell": {"a": 22.929, "b": 8.02, "c": 11.304, "beta": 93.34}, "sites": [["Fr", "2a", 0, 0, 0], ["Fr", "4i", 0.3197, 0, 0.9822], ["Fr", "4i", 0.3235, 0, 0.5341], ["Sb", "4i", 0.1651, 0, 0.2434], ["Br", "4i", 0.1602, 0, 0.9889], ["Br", "4i", 0.1623, 0, 0.4862], ["Br", "8j", 0.0819, 0.258, 0.2286], ["Br", "8j", 0.2434, 0.2636, 0.7481]]}}, "values": {"formation_energy_eV_per_atom": -1.339, "energy_above_hull_meV_per_atom": 81, "band_gap_eV": 0.0, "states_at_fermi_level_per_eV_per_atom": 0.34, "unenhanced_sommerfeld_coefficient_mJ_per_K2_per_mol_of_atoms": 0.8, "density_g_per_cm3": 4.1, "volume_Å3_per_atom": 49.41, "magnetic_order": "ferromagnetic", "kind_of_order_is_decided_in_this_method": false, "net_moment_μB_per_formula_unit": 0.96, "formation_energy_with_spin_orbit_eV_per_atom": -1.333, "band_gap_with_spin_orbit_eV": 0.0, "states_at_fermi_level_with_spin_orbit_per_eV_per_atom": 0.35, "dimensions_of_bonding": 3, "is_polar": false, "nearest_neighbours_Å": {"Sb–Br": 2.69, "Fr–Br": 3.62}, "neighbours": {"Fr1": "6 Br (2 at 3.62 and 4 at 3.67 Å)", "Fr2 and Fr3": "9 Br at 3.68 to 3.90 Å", "Sb": "6 Br at 2.69 to 2.83 Å [SbBr₆ octahedron, angles 87 to 94°]", "Br1 and Br4": "1 Sb at 2.76 to 2.83 Å and 4 Fr at 3.62 to 3.90 Å", "Br2 and Br3": "1 Sb at 2.69 to 2.77 Å and 3 Fr at 3.67 to 3.89 Å"}, "lowest_mixture_of_other_formulas": [{"formula": "Fr2SbBr6", "space_group": "Fm-3m", "share_of_atoms": 0.474, "formation_energy_eV_per_atom": -1.299, "structure_is_by_analogy": true}, {"formula": "Fr3Sb2Br9", "space_group": "P-3m1", "share_of_atoms": 0.368, "formation_energy_eV_per_atom": -1.33, "structure_is_by_analogy": true}, {"formula": "FrBr", "space_group": "Pm-3m", "share_of_atoms": 0.158, "formation_energy_eV_per_atom": -1.992, "structure_is_by_analogy": true}], "energy_above_that_mixture_meV_per_atom": 81}, "notes_on_the_results": {"notes": ["The values with spin–orbit coupling rest on a further run, with no atom moved and the spins started along c. All the others leave it out. The coupling's change in the states at the Fermi level is only rough, above all near a band's edge, since its tetrahedra aren't corrected for the bands' curvature.", "A first run with spin–orbit coupling lost most or all of the spin moments, or their order. So the values with the coupling are from a repeat from larger moments, which ended with a slightly lower free energy. The two states lie too close for this k-mesh and smearing to rank, so the coupling may yet remove the moments.", "The formation energy is relative to bcc Fr (a calculated form, as the solid has never been made), rhombohedral Sb and solid Br₂.", "The magnetic order is undecided, since the lowest states are too close to rank with confidence.", "By the formula's charges, its Sb has a partly filled s shell, so in the real crystal those ions may split into two valences, and have no moments. In our tests the lowest forms of BaBiO₃, SrBiO₃ and BiO₂ had two Bi sites and no moments."]}, "run_times": {"relaxation_and_ground_state": ["The learned potential PET-MAD, first guess at the structure, which DFT may not use (19 atoms): 13 s on 4 vCPUs (AMD EPYC).", "r²SCAN+rVV10 single point, 9 runs: from 13 s (19 atoms, 24 k-points, light settings) to 3.5 min (19 atoms, 24 k-points, spin-polarised, light settings) on 16 vCPUs, summing to 12 min.", "r²SCAN+rVV10 relaxation, 3 runs (19 atoms): from 3.2 min (120 k-points, 3 steps) to 7.0 min (50 k-points, spin-polarised, 12 steps) on 16 vCPUs, summing to 16 min.", "r²SCAN+rVV10 single point with band energies, 3 runs (19 atoms, 120 k-points, spin-polarised): from 1.9 min (bands at 15 k-points) to 2.0 min (bands at 91 k-points) on 16 vCPUs (AMD EPYC), summing to 5.9 min.", "r²SCAN+rVV10 single point with density of states (19 atoms, 30 k-points, 240-point k-mesh for the density of states, spin-polarised): 2.1 min on 16 vCPUs (Intel Xeon).", "r²SCAN+rVV10+SOC single point with density of states, 2 runs (19 atoms, 30 k-points, 240-point k-mesh for the density of states): 10 to 42 min each on 16 vCPUs.", "Together these used 24 vCPU-hours."]}}